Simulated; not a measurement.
{"material": "Pmmn CrSBr(001) on I-42d AgAlS₂(101)", "family": "junctions of semiconductors and insulators", "design": {"substrate": "AgAlS2", "film": "CrSBr", "fit": 1}, "method": "One abrupt interface between two stoichiometric slabs in vacuum, at 0 K, with the film strained to the substrate. Indices are on the axes of each space group's standard setting. Each crystal was relaxed beforehand in r²SCAN+rVV10 in VASP. The learned potential PET-MAD ranked its faces and endings, and with D3 chose the arrangement, and but for magnetic metals and some other magnets set the film's thinning and inner displacements and each slab's far face, which DFT holds as they are. r²SCAN+rVV10 in our DFT code (PAW, 480 eV, dipole correction) relaxed up to 6 Å on each side of the interface, and the same atoms of each slab alone, for up to three pairs of endings. The values are those of the pair with the highest work of separation less the cost of its two cuts, which is the potential's less what the bare slabs gain in DFT. Band edges are those of the unstrained bulk crystals in HSE06, plus any spin–orbit shift from r²SCAN in VASP, lined up by the atoms' potentials in each slab's middle, and followed to the interface along any field there.", "check_against_measurements": {"summary": "The valence offsets were compared with published measurements on 103 pairs, whatever face was measured, and the conduction offsets on 40, many of them derived from measured gaps. They were 0.91 and 0.93 eV off (root mean square). Half of the valence offsets were within 0.38 eV, but 19 missed by over 1 eV, and the worst by 3.9 eV. Sorted afterwards, those with a face that is said to be made neutral by a partly filled plane, or with a warning of a field, did no better than predicting no change, and those with a gap of over 6 eV were about 1.2 eV off. The work and the dipole are unchecked. About a fifth of the library was added after this comparison: most of its magnets, ordered alloys and semimetals, every crystal of over 24 atoms, and those with Pr, Nd or a noble gas.", "properties": {"valence offset": {"bar": "missed, with a mean error in a change of 0.92 eV, against a bar of 0.35 and 1.76 for predicting no change", "least_change_taken_as_resolved": "0.95 eV"}, "conduction offset": {"bar": "missed, with a mean error in a change of 0.70 eV, against a bar of 0.35 and 1.42 for predicting no change", "least_change_taken_as_resolved": "0.95 eV"}}}, "known_limit": "Our DFT code often warns that a k-mesh, which is shifted off Γ, lacks the crystal's symmetry. For 107 bulk crystals with that warning, the HSE06 gaps were within 0.1 eV of VASP's. Its effect on the slabs is untested.", "warnings": ["HSE06 can miss a magnet's gap by over 1 eV. It makes those of iron(III)'s and chromium(III)'s oxides too wide, and those of manganese(II)'s compounds too narrow.", "Nothing tests how far the two crystals would react in time, or whether this interface could be grown. Other faces, endings or oxygen contents can give very different values."], "substrate": {"formula": "AgAlS2", "space_group": "I-42d", "lattice_lengths_A": [5.707, 5.707, 10.278], "face": "(101)", "cells_in_the_ending": 1, "outer_planes_before_relaxing": "Ag, S at 0.6 Å, Ag at 1.2 Å, S at 2.1 Å", "on_the_relaxed_bare_face": "each element's outermost atom lies at a depth of 0.0 Å for S, 0.4 Å for Ag and 2.0 Å for Al", "hse06_gap_eV": 3.19, "r2scan_rvv10_gap_without_spin_orbit_coupling_eV": 2.51, "spin_orbit_coupling_included": true, "bare_ionisation_energy_eV": 6.63, "bare_electron_affinity_eV": 3.44}, "film": {"formula": "CrSBr", "space_group": "Pmmn", "lattice_lengths_A": [3.525, 4.746, 7.974], "face": "(001)", "cells_in_the_ending": 1, "outer_planes_before_relaxing": "Br, Cr at 1.8 Å, S at 2.2 Å", "on_the_relaxed_bare_face": "each element's outermost atom lies at a depth of 0.0 Å for Br, 1.8 Å for Cr and 2.2 Å for S", "note": "The lattice lengths are the unstrained crystal's, and the bare levels the strained film's.", "hse06_gap_eV": 1.73, "r2scan_rvv10_gap_without_spin_orbit_coupling_eV": 0.89, "spin_orbit_coupling_included": true, "bare_ionisation_energy_eV": 6.83, "bare_electron_affinity_eV": 5.1}, "fit": "6 cells of CrSBr(001) on 3 of AgAlS₂(101), with [1-20] along [1-3-1], in 100.6 Å² and 204 atoms; the film is strained by +2.6% and −2.2% in the plane and −0.2% along its normal", "values": {"valence_offset_eV": -0.29, "conduction_offset_eV": -1.75, "work_of_separation_J_per_m2": 0.18, "shortest_distance_across_A": 3.33, "interface_dipole_eV": -0.09, "alignment": "staggered (type II), with the lower conduction edge in CrSBr and the higher valence edge in AgAlS₂"}, "standard_errors": {}, "definitions": {"valence_offset_eV": "The film's valence edge less the substrate's.", "conduction_offset_eV": "The film's conduction edge less the substrate's.", "work_of_separation_J_per_m2": "The energy to part the interface into two relaxed slabs, with the film still strained.", "shortest_distance_across_A": "The shortest distance between an atom of the substrate and one of the film.", "interface_dipole_eV": "How far joining raises the film's levels against the substrate's, from where a common vacuum level puts them."}, "search": ["the learned potential PET-MAD, with D3's dispersion, relaxed 32 placings of 2 pairs of endings, and has a work of separation of 0.17 J/m² for this one", "AgAlS₂ ends, before relaxing and in one cell of its face, in Ag, S at 0.6 Å, Ag at 1.2 Å, S at 2.1 Å", "CrSBr ends, before relaxing and in one cell of its face, in Br, Cr at 1.8 Å, S at 2.2 Å", "the potential has no spin, and was given Al in place of Cr", "in the search, magnetic CrSBr kept its bulk's structure throughout"], "other_endings": ["in the same DFT with AgAlS₂ ending in S, Al at 0.4 Å, S at 1.0 Å, Al at 1.7 Å, which ranks 0.03 J/m² behind: valence offset +0.12 eV, conduction offset −1.34 eV, dipole −0.02 eV and work of separation 0.15 J/m², with a bare ionisation energy of 6.98 eV for AgAlS₂ and Br–S nearest across (its joined cell's furthest atom, of Al, moved 0.71 Å)"], "bonding": "shortest distance across 3.33 Å (Br–Ag, the film's atom first); contacts within 1.17 times their covalent radii and 0.7 Å of both atoms' shortest: none", "magnetism": ["bulk CrSBr is ferromagnetic, with 3.1 µB on Cr and 3.0 µB for each formula unit, which came lowest from 7 collinear starts in VASP's r²SCAN before it was relaxed, though another nearly ties with it; longer and non-collinear orders weren't tried, and the real crystal's may differ", "in our DFT code's spheres, which differ from VASP's, its magnetic atoms nearest the interface have 2.8 µB on Cr, against 2.8 µB on Cr at the bare face; inside the slab they have 2.8 µB on Cr", "CrSBr's spin–orbit shifts are for one arbitrary direction of its spins", "with spins started as in the bulk, the joined cell has 108.0 µB, and its parts 108.0"], "moments_of_the_structures_atoms_bohr_magnetons": [-0.0, 0.0, -0.0, 0.0, -0.0, -0.0, -0.0, 0.0, -0.0, 0.0, -0.0, 0.0, -0.0, -0.0, -0.0, -0.0, -0.0, -0.0, -0.0, -0.0, -0.0, -0.0, -0.0, -0.0, -0.0, 0.0, -0.0, 0.0, -0.0, -0.0, -0.0, -0.0, -0.0, 0.0, -0.0, 0.0, -0.0, 0.0, 0.0, 0.0, -0.0, -0.0, -0.0, -0.0, -0.0, -0.0, -0.0, -0.0, -0.0, -0.0, -0.0, -0.0, -0.0, -0.0, -0.0, -0.0, -0.0, 0.0, -0.0, -0.0, -0.0, -0.0, -0.0, -0.0, -0.0, -0.0, -0.0, 0.0, -0.0, -0.0, -0.0, -0.0, -0.0, -0.0, -0.0, -0.0, -0.0, -0.0, -0.0, -0.0, -0.0, 0.0, -0.0, -0.0, -0.0, -0.0, -0.0, -0.0, -0.0, -0.0, -0.0, 0.0, -0.0, -0.0, -0.0, -0.0, 0.01, 2.76, -0.11, -0.11, 2.76, 0.0, 0.0, 2.76, -0.11, -0.11, 2.76, 0.0, 0.0, 2.77, -0.11, -0.11, 2.78, 0.0, 0.01, 2.76, -0.11, -0.11, 2.76, 0.0, 0.0, 2.76, -0.11, -0.11, 2.76, 0.0, 0.0, 2.77, -0.11, -0.11, 2.78, 0.0, 0.01, 2.76, -0.11, -0.11, 2.76, 0.0, 0.0, 2.76, -0.11, -0.11, 2.76, 0.0, 0.0, 2.77, -0.11, -0.11, 2.77, 0.0, 0.01, 2.76, -0.11, -0.11, 2.76, 0.0, 0.0, 2.76, -0.11, -0.11, 2.76, 0.0, 0.0, 2.77, -0.11, -0.11, 2.77, 0.0, 0.01, 2.76, -0.11, -0.11, 2.76, 0.0, 0.0, 2.76, -0.11, -0.11, 2.76, 0.0, 0.0, 2.77, -0.11, -0.11, 2.77, 0.0, 0.01, 2.76, -0.11, -0.11, 2.76, 0.0, 0.0, 2.76, -0.11, -0.11, 2.76, 0.0, 0.0, 2.77, -0.11, -0.11, 2.78, 0.0], "structure": {"cell_A": [[8.561, 5.878, 0.0], [-8.561, 5.878, 0.0], [0.0, 0.0, 57.6]], "symbols": "S Al S Al S Ag S Ag S Al S Al S Ag S Ag S Al S Al S Ag S Ag S Al S Al S Ag S Ag S Al S Al S Ag S Ag S Al S Al S Ag S Ag S Al S Al S Ag S Ag S Al S Al S Ag S Ag S Al S Al S Ag S Ag S Al S Al S Ag S Ag S Al S Al S Ag S Ag S Al S Al S Ag S Ag Br Cr S S Cr Br Br Cr S S Cr Br Br Cr S S Cr Br Br Cr S S Cr Br Br Cr S S Cr Br Br Cr S S Cr Br Br Cr S S Cr Br Br Cr S S Cr Br Br Cr S S Cr Br Br Cr S S Cr Br Br Cr S S Cr Br Br Cr S S Cr Br Br Cr S S Cr Br Br Cr S S Cr Br Br Cr S S Cr Br Br Cr S S Cr Br Br Cr S S Cr Br Br Cr S S Cr Br", "substrate_atoms": 96, "positions_from_the_learned_potential_A": [[1.36, 6.23, 7.23], [0.36, 7.85, 8.25], [1.23, 9.85, 8.03], [-0.02, 11.55, 8.78], [-1.54, 7.48, 9.3], [2.72, 9.46, 10.04], [-4.02, 5.25, 10.71], [0.01, 7.07, 11.29], [1.43, 9.01, 12.18], [0.0, 10.71, 12.58], [-1.68, 6.64, 13.21], [2.85, 8.46, 13.83], [-4.28, 4.28, 14.23], [-0.0, 6.21, 15.08], [1.68, 8.03, 15.7], [0.0, 9.85, 16.33], [-1.43, 5.91, 17.17], [2.85, 7.6, 17.57], [-4.53, 3.54, 18.2], [-5.71, 5.35, 18.82], [1.43, 7.05, 19.22], [0.0, 8.99, 20.07], [-6.88, 4.92, 20.69], [2.83, 6.72, 21.33], [-1.42, 8.66, 22.17], [-5.72, 4.46, 22.56], [1.17, 6.3, 23.22], [-0.09, 8.07, 23.94], [1.31, 9.88, 24.18], [-2.63, 6.3, 24.73], [-0.89, 7.57, 25.94], [3.05, 9.04, 25.58], [-4.35, 6.23, 7.23], [-5.34, 7.85, 8.25], [4.09, 3.97, 8.03], [2.83, 5.67, 8.78], [1.32, 1.6, 9.3], [-2.99, 9.46, 10.04], [7.4, 5.25, 10.71], [-5.7, 7.07, 11.29], [4.28, 3.14, 12.18], [2.85, 4.83, 12.58], [-7.39, 6.64, 13.21], [-2.85, 8.46, 13.83], [-1.43, 10.15, 14.23], [-5.71, 6.21, 15.08], [-4.03, 8.03, 15.7], [2.85, 3.97, 16.33], [-7.13, 5.91, 17.17], [-2.85, 7.6, 17.57], [-1.68, 9.42, 18.2], [5.71, 5.35, 18.82], [-4.28, 7.05, 19.22], [2.85, 3.11, 20.07], [4.53, 4.92, 20.69], [-2.86, 6.74, 21.32], [1.43, 2.79, 22.14], [5.71, 4.46, 22.56], [-4.55, 6.3, 23.17], [2.79, 2.21, 23.88], [4.17, 4.02, 24.16], [0.27, 0.41, 24.65], [1.99, 1.7, 25.87], [-2.7, 9.04, 25.61], [7.07, 6.23, 7.23], [-2.49, 1.97, 8.25], [-1.62, 3.97, 8.03], [-2.88, 5.67, 8.78], [4.17, 7.48, 9.3], [-0.14, 3.59, 10.04], [1.69, 5.25, 10.71], [5.71, 7.07, 11.29], [-1.43, 3.14, 12.18], [-2.85, 4.83, 12.58], [4.03, 6.64, 13.21], [0.0, 2.58, 13.83], [1.43, 4.28, 14.23], [5.71, 6.21, 15.08], [-1.18, 2.15, 15.7], [-2.85, 3.97, 16.33], [4.28, 5.91, 17.17], [-0.0, 1.72, 17.57], [1.18, 3.54, 18.2], [0.0, 5.35, 18.82], [-1.43, 1.17, 19.22], [-2.85, 3.11, 20.07], [-1.18, 4.92, 20.69], [-0.01, 0.85, 21.32], [4.28, 8.65, 22.16], [0.01, 4.49, 22.56], [6.86, 6.31, 23.17], [-2.91, 2.22, 23.89], [-1.55, 4.05, 24.14], [3.17, 6.31, 24.73], [4.91, 7.63, 25.91], [0.16, 3.14, 25.52], [-7.96, 5.83, 50.37], [-6.54, 4.85, 48.59], [-5.11, 6.81, 48.19], [-7.96, 5.83, 46.98], [2.03, 1.91, 46.58], [-5.11, 6.81, 44.81], [-7.96, 5.83, 42.41], [-6.54, 4.85, 40.63], [-5.11, 6.81, 40.23], [-7.96, 5.83, 39.03], [2.03, 1.91, 38.62], [-5.11, 6.81, 36.85], [-7.96, 5.83, 34.45], [-6.54, 4.85, 32.68], [-5.11, 6.81, 32.27], [-7.96, 5.83, 31.07], [2.03, 1.91, 30.66], [-5.11, 6.81, 28.89], [-2.26, 7.79, 50.37], [-0.83, 6.81, 48.59], [0.6, 8.77, 48.19], [-2.26, 7.79, 46.98], [-0.83, 9.75, 46.58], [0.6, 8.77, 44.81], [-2.26, 7.79, 42.41], [-0.83, 6.81, 40.63], [0.6, 8.77, 40.23], [-2.26, 7.79, 39.03], [-0.83, 9.75, 38.62], [0.6, 8.77, 36.85], [-2.26, 7.79, 34.45], [-0.83, 6.81, 32.68], [0.6, 8.77, 32.27], [-2.26, 7.79, 31.07], [-0.83, 9.75, 30.66], [0.6, 8.77, 28.89], [-5.11, 3.87, 50.37], [-3.68, 2.89, 48.59], [-2.26, 4.85, 48.19], [-5.11, 3.87, 46.98], [-3.68, 5.83, 46.58], [-2.26, 4.85, 44.81], [-5.11, 3.87, 42.41], [-3.68, 2.89, 40.63], [-2.26, 4.85, 40.23], [-5.11, 3.87, 39.03], [-3.68, 5.83, 38.62], [-2.26, 4.85, 36.85], [-5.11, 3.87, 34.45], [-3.68, 2.89, 32.68], [-2.26, 4.85, 32.27], [-5.11, 3.87, 31.07], [-3.68, 5.83, 30.66], [-2.26, 4.85, 28.89], [0.6, 5.83, 50.37], [2.03, 4.85, 48.59], [3.45, 6.81, 48.19], [0.6, 5.83, 46.98], [2.03, 7.79, 46.58], [3.45, 6.81, 44.81], [0.6, 5.83, 42.41], [2.03, 4.85, 40.63], [3.45, 6.81, 40.23], [0.6, 5.83, 39.03], [2.03, 7.79, 38.62], [3.45, 6.81, 36.85], [0.6, 5.83, 34.45], [2.03, 4.85, 32.68], [3.45, 6.81, 32.27], [0.6, 5.83, 31.07], [2.03, 7.79, 30.66], [3.45, 6.81, 28.89], [-2.26, 1.91, 50.37], [-0.83, 0.93, 48.59], [0.6, 2.89, 48.19], [-2.26, 1.91, 46.98], [-0.83, 3.87, 46.58], [0.6, 2.89, 44.81], [-2.26, 1.91, 42.41], [-0.83, 0.93, 40.63], [0.6, 2.89, 40.23], [-2.26, 1.91, 39.03], [-0.83, 3.87, 38.62], [0.6, 2.89, 36.85], [-2.26, 1.91, 34.45], [-0.83, 0.93, 32.68], [0.6, 2.89, 32.27], [-2.26, 1.91, 31.07], [-0.83, 3.87, 30.66], [0.6, 2.89, 28.89], [3.45, 3.87, 50.37], [-3.68, 8.77, 48.59], [6.31, 4.85, 48.19], [3.45, 3.87, 46.98], [4.88, 5.83, 46.58], [6.31, 4.85, 44.81], [3.45, 3.87, 42.41], [-3.68, 8.77, 40.63], [6.31, 4.85, 40.23], [3.45, 3.87, 39.03], [4.88, 5.83, 38.62], [6.31, 4.85, 36.85], [3.45, 3.87, 34.45], [-3.68, 8.77, 32.68], [6.31, 4.85, 32.27], [3.45, 3.87, 31.07], [4.88, 5.83, 30.66], [6.31, 4.85, 28.89]], "relaxed_positions_A": [[1.36, 6.23, 7.23], [0.36, 7.85, 8.25], [1.23, 9.85, 8.03], [-0.02, 11.55, 8.78], [-1.54, 7.48, 9.3], [2.72, 9.46, 10.04], [-4.02, 5.25, 10.71], [0.01, 7.07, 11.29], [1.43, 9.01, 12.18], [0.0, 10.71, 12.58], [-1.68, 6.64, 13.21], [2.85, 8.46, 13.83], [-4.28, 4.28, 14.23], [0.0, 6.21, 15.08], [1.68, 8.03, 15.7], [0.0, 9.85, 16.33], [-1.43, 5.91, 17.17], [2.85, 7.6, 17.57], [-4.53, 3.54, 18.2], [-5.71, 5.35, 18.82], [1.43, 7.05, 19.22], [0.0, 8.99, 20.07], [-6.88, 4.92, 20.69], [2.83, 6.72, 21.34], [-1.41, 8.66, 22.18], [-5.72, 4.46, 22.56], [1.16, 6.31, 23.23], [-0.08, 8.08, 23.94], [1.32, 9.88, 24.19], [-2.65, 6.29, 24.74], [-0.89, 7.56, 25.94], [3.03, 9.02, 25.59], [-4.35, 6.23, 7.23], [-5.34, 7.85, 8.25], [4.09, 3.97, 8.03], [2.83, 5.67, 8.78], [1.32, 1.6, 9.3], [-2.99, 9.46, 10.04], [7.4, 5.25, 10.71], [-5.7, 7.07, 11.29], [4.28, 3.14, 12.18], [2.85, 4.83, 12.58], [-7.39, 6.64, 13.21], [-2.85, 8.46, 13.83], [-1.43, 10.15, 14.23], [-5.71, 6.21, 15.08], [-4.03, 8.03, 15.7], [2.85, 3.97, 16.33], [-7.13, 5.91, 17.17], [-2.85, 7.6, 17.57], [-1.68, 9.42, 18.2], [5.71, 5.35, 18.82], [-4.28, 7.05, 19.22], [2.85, 3.11, 20.07], [4.53, 4.92, 20.69], [-2.86, 6.74, 21.32], [1.43, 2.8, 22.16], [5.71, 4.47, 22.56], [-4.56, 6.3, 23.17], [2.8, 2.22, 23.88], [4.18, 4.02, 24.17], [0.24, 0.39, 24.68], [2.0, 1.69, 25.86], [-2.72, 9.02, 25.63], [7.07, 6.23, 7.23], [-2.49, 1.97, 8.25], [-1.62, 3.97, 8.03], [-2.88, 5.67, 8.78], [4.17, 7.48, 9.3], [-0.14, 3.59, 10.04], [1.69, 5.25, 10.71], [5.71, 7.07, 11.29], [-1.43, 3.14, 12.18], [-2.85, 4.83, 12.58], [4.03, 6.64, 13.21], [0.0, 2.58, 13.83], [1.43, 4.28, 14.23], [5.71, 6.21, 15.08], [-1.18, 2.15, 15.7], [-2.85, 3.97, 16.33], [4.28, 5.91, 17.17], [0.0, 1.72, 17.57], [1.18, 3.54, 18.2], [0.0, 5.35, 18.82], [-1.43, 1.17, 19.22], [-2.85, 3.11, 20.07], [-1.18, 4.92, 20.69], [-0.01, 0.86, 21.32], [4.28, 8.66, 22.17], [0.01, 4.49, 22.56], [6.86, 6.31, 23.18], [-2.9, 2.23, 23.9], [-1.53, 4.04, 24.16], [3.15, 6.3, 24.74], [4.91, 7.63, 25.91], [0.14, 3.12, 25.57], [-7.96, 5.83, 50.38], [-6.54, 4.85, 48.61], [-5.11, 6.81, 48.21], [-7.96, 5.83, 47.0], [2.02, 1.91, 46.6], [-5.11, 6.81, 44.82], [-7.96, 5.83, 42.42], [-6.54, 4.85, 40.65], [-5.11, 6.81, 40.25], [-7.96, 5.83, 39.04], [2.02, 1.91, 38.64], [-5.11, 6.81, 36.86], [-7.96, 5.83, 34.46], [-6.54, 4.85, 32.67], [-5.11, 6.81, 32.29], [-7.96, 5.83, 31.04], [2.03, 1.91, 30.66], [-5.09, 6.8, 28.87], [-2.26, 7.79, 50.38], [-0.83, 6.81, 48.61], [0.6, 8.77, 48.21], [-2.26, 7.79, 47.0], [-0.83, 9.75, 46.6], [0.6, 8.77, 44.82], [-2.26, 7.79, 42.42], [-0.83, 6.81, 40.65], [0.6, 8.77, 40.25], [-2.26, 7.79, 39.04], [-0.83, 9.75, 38.64], [0.6, 8.77, 36.86], [-2.26, 7.79, 34.46], [-0.83, 6.81, 32.67], [0.59, 8.77, 32.29], [-2.25, 7.79, 31.04], [-0.82, 9.75, 30.65], [0.63, 8.79, 28.87], [-5.11, 3.87, 50.38], [-3.68, 2.89, 48.61], [-2.26, 4.85, 48.21], [-5.11, 3.87, 47.0], [-3.68, 5.83, 46.6], [-2.26, 4.85, 44.82], [-5.11, 3.87, 42.42], [-3.68, 2.89, 40.65], [-2.26, 4.85, 40.25], [-5.11, 3.87, 39.04], [-3.68, 5.83, 38.64], [-2.26, 4.85, 36.86], [-5.11, 3.87, 34.46], [-3.68, 2.89, 32.67], [-2.26, 4.85, 32.29], [-5.11, 3.87, 31.05], [-3.68, 5.83, 30.67], [-2.26, 4.85, 28.85], [0.6, 5.83, 50.38], [2.02, 4.85, 48.61], [3.45, 6.81, 48.21], [0.6, 5.83, 47.0], [2.02, 7.79, 46.6], [3.45, 6.81, 44.82], [0.6, 5.83, 42.42], [2.02, 4.85, 40.65], [3.45, 6.81, 40.25], [0.6, 5.83, 39.04], [2.02, 7.79, 38.64], [3.45, 6.81, 36.86], [0.6, 5.83, 34.46], [2.02, 4.85, 32.67], [3.46, 6.8, 32.29], [0.59, 5.83, 31.05], [2.02, 7.79, 30.68], [3.42, 6.78, 28.88], [-2.26, 1.91, 50.38], [-0.83, 0.93, 48.61], [0.6, 2.89, 48.21], [-2.26, 1.91, 47.0], [-0.83, 3.87, 46.6], [0.6, 2.89, 44.82], [-2.26, 1.91, 42.42], [-0.83, 0.93, 40.65], [0.6, 2.89, 40.25], [-2.26, 1.91, 39.04], [-0.83, 3.87, 38.64], [0.6, 2.89, 36.86], [-2.26, 1.91, 34.46], [-0.83, 0.93, 32.67], [0.6, 2.89, 32.28], [-2.26, 1.91, 31.04], [-0.84, 3.87, 30.67], [0.58, 2.9, 28.86], [3.45, 3.87, 50.38], [-3.68, 8.77, 48.61], [6.31, 4.85, 48.21], [3.45, 3.87, 47.0], [4.88, 5.83, 46.6], [6.31, 4.85, 44.82], [3.45, 3.87, 42.42], [-3.68, 8.77, 40.65], [6.31, 4.85, 40.25], [3.45, 3.87, 39.04], [4.88, 5.83, 38.64], [6.31, 4.85, 36.86], [3.45, 3.87, 34.46], [-3.68, 8.77, 32.67], [6.31, 4.85, 32.28], [3.45, 3.87, 31.05], [4.88, 5.82, 30.66], [6.3, 4.85, 28.83]], "largest_force_eV_per_A": 0.038}, "notes_on_the_results": {"warnings": ["Real CrSBr is an antiferromagnet, whose ferromagnetic layers alternate in direction."]}, "run_times": ["structure search with the learned potential PET-MAD and D3 (204 atoms): 427 s on 16 vCPUs (AMD EPYC).", "r²SCAN+rVV10 potentials and edges of a bulk crystal in our DFT code, 2 runs (6 to 8 atoms): 5 to 9 s each on 16 vCPUs (AMD EPYC).", "HSE06 band edges of a bulk crystal in our DFT code, 2 runs (6 to 8 atoms): 9 to 20 s each on 16 vCPUs (AMD EPYC, Intel Xeon).", "r²SCAN+rVV10 relaxation of a slab in our DFT code, 5 runs (96 to 204 atoms): 66 to 1,181 s each on 16 vCPUs (AMD EPYC, Intel Xeon).", "r²SCAN+rVV10 single point of a slab in our DFT code, 5 runs (96 to 204 atoms): 37 to 405 s each on 16 vCPUs (Intel Xeon)."]}